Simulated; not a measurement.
{"formula": "Rb3RuO5", "space_group": "P3_121", "property": "Bader charges", "method": {"name": "r²SCAN, with Bader's analysis of the density", "program": "our DFT code", "known_error": "In our tests on over 100 crystals, our DFT code's and VASP's mean charges of an element differed by 0.01 e in the median, and by about 0.3 e at most, in perchlorates, where our DFT code's match a calculation with all the electrons."}, "notes": ["Sites are numbered by element in the order of the structure's list, and are given only where an element's atoms differ by 0.05 e or more.", "A Bader charge is not an oxidation state: in a salt it's usually smaller, and in an alloy it also counts how the atoms share the space.", "Our own script averages the atoms' charges, and gives any maximum of the density on a bond between two like atoms of a non-metal or metalloid to those atoms.", "The remaining notes are on the crystal's structure and ground state.", "r²SCAN can choose the wrong magnetic order, or give one to a crystal that really has none."], "caution": "The crystal's structure or ground state is in some doubt; see the notes after the results.", "values": {"mean_charges_e": {"Rb": 0.87, "Ru": 2.29, "O": -0.98}, "charges_of_unlike_sites_e": {"O1": -0.94, "O2": -0.97, "O3": -1.01}, "mean_basin_volumes_Å3": {"Rb": 25.6, "Ru": 10.7, "O": 17.1}}, "structure": {"cell": {"a": 6.299, "c": 15.083}, "sites": [["Rb", "3a", 0.2842, 0, "1/3"], ["Rb", "6c", 0.0823, 0.3661, 0.9163], ["Ru", "3b", 0.3798, 0, "5/6"], ["O", "3b", 0.6591, 0, "5/6"], ["O", "6c", 0.1559, 0.8492, 0.9192], ["O", "6c", 0.2189, 0.7128, 0.7672]], "relaxed_in": "r²SCAN", "starting_structure": "a guess, made by putting other elements into another crystal's structure, and relaxing or resizing it with learned potentials"}, "ground_state": {"method": "r²SCAN", "program": "our DFT code", "energy_above_hull_meV_per_atom": 0, "magnetic_order": "ferrimagnetic", "kind_of_order_is_decided_in_this_method": false}, "notes_on_the_results": {"notes": ["The remaining notes are on the crystal's structure and ground state.", "The magnetic order is undecided, since the lowest states are too close to rank with confidence.", "Without a U, the gap in r²SCAN of a compound with moments on an open d shell can be several times too narrow.", "The ground state leaves out spin–orbit coupling, which is strong on Ru, and can change or remove the moments, and with them the order and any gap."]}, "run_times": {"this_property": ["Our DFT code, r²SCAN single point with Bader charges (27 atoms, 72 k-points, spin-polarised): 85 s on 16 vCPUs (Intel Xeon)."]}}